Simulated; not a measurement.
{"series": "Zn in place of Pt at the dislocations of Pt", "what_changes": "the dislocation", "about": "These values are gathered from the members' own records, and the series may have further members that aren't given here. A pair of members is compared in the methods that have both. The methods disagree on it if two put it in opposite orders, each by more than any stated margin, and it's otherwise too close to tell if one is within that margin. Signs are counted likewise. A percentage is null where the mean size is within the margin. Agreement between methods doesn't show that they're right.", "quantities": [{"quantity": "the binding energy at the best place found, in eV (positive for attraction)", "methods_and_checks": ["Plane-wave PAW DFT, on periodic arrays of dislocations 1 to 4 nm apart. PBEsol relaxed the structures, or RPBE those of Fe, Co and Ni, and the other methods are single points. This kind of calculation narrowly missed its check against measurements. r²SCAN gave 9 of 13 bindings within a factor of 1.5 (median error 18%), while H in Al, N in Fe, O in Ta and Ag in Al were 36 to 70% too weak. Differences between like cases had 13 of 16 signs right, but a median error of 53%, where 50% was allowed. That covers only the hosts Al, Fe, Ni, Cu, Ag, Ta and W."], "members": [{"member": "1/2⟨110⟩ edge dislocation", "PBEsol": 0.04, "r²SCAN": 0.02, "RPBE": 0.06}, {"member": "1/2⟨110⟩ 60° dislocation", "note": "Its record lists doubts.", "PBEsol": 0.0, "r²SCAN": -0.02, "RPBE": -0.01}], "agreement": {"margin": 0.03, "all methods": {"on_each_member's_sign": {"agree": 0, "disagree": 0, "too_close_to_tell": 2}, "on_each_pair's_order": {"agree": 1, "disagree": 0}}, "r²SCAN against PBEsol": {"on_each_member's_sign": {"agree": 0, "disagree": 0, "too_close_to_tell": 2}, "on_each_pair's_order": {"agree": 1, "disagree": 0}, "mean_difference": -0.02, "mean_absolute_difference_as_percent_of_the_mean_size": null, "mean_absolute_difference_in_changes_between_members_as_percent_of_their_mean_size": 0.0}, "RPBE against PBEsol": {"on_each_member's_sign": {"agree": 1, "disagree": 0, "too_close_to_tell": 1}, "on_each_pair's_order": {"agree": 1, "disagree": 0}, "mean_difference": 0.005, "mean_absolute_difference_as_percent_of_the_mean_size": null, "mean_absolute_difference_in_changes_between_members_as_percent_of_their_mean_size": 75.0}}}]}